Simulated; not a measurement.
{"material": "Fm-3m Co(111) on P-3m1 La₂O₃(0001)", "family": "metals on semiconductors and insulators", "design": {"substrate": "La2O3", "film": "Co Fm-3m", "fit": 1}, "method": "One abrupt interface between two stoichiometric slabs in vacuum, at 0 K, with the film strained to the substrate. Indices are on the axes of each space group's standard setting. Each crystal was relaxed beforehand in r²SCAN+rVV10 in VASP. The learned potential PET-MAD ranked its faces and endings, and with D3 chose the arrangement, and but for magnetic metals and some other magnets set the film's thinning and inner displacements and each slab's far face, which DFT holds as they are. r²SCAN+rVV10 in our DFT code (PAW, 480 eV, dipole correction) relaxed up to 6 Å on each side of the interface, and the same atoms of each slab alone, for up to three pairs of endings. The values are those of the pair with the highest work of separation less the cost of its two cuts, which is the potential's less what the bare slabs gain in DFT. Band edges are those of the unstrained bulk crystals in HSE06, plus any spin–orbit shift from r²SCAN in VASP, lined up by the atoms' potentials in each slab's middle, and followed to the interface along any field there.", "check_against_measurements": {"summary": "The barriers were compared with published measurements on 249 pairs, whatever face was measured and with a pair's two barriers related by its measured gap, and were 0.45 eV off for electrons and 0.53 for holes (root mean square), with the largest misses on wide gaps. Their differences between two substrates under one metal beat predicting none, though for electrons only narrowly without the gaps of over 5 eV, but those between two metals on one substrate didn't: they were 0.44 eV off against 0.38, though 70% of those measured at 0.2 eV or more had the right sign. The works were compared with those of 62 pairs, mostly from liquid drops on ceramics or glass and then raised by 28% (the median by which the solid metals' calculated surface energies exceed their liquids' measured surface tensions), and were 0.76 J/m² too high on average, most of all on nitrides, SiC and diamond, and their differences were worse than predicting none (1.04 against 0.54 J/m²). The dipole is unchecked. Where two metals' barriers were calculated to differ by 0.65 eV or more, the measured difference was typically a third of that, so a ranking of metals is the calculation's, and may not hold in real contacts. The 25 electron barriers that were calculated at 0.6 eV or less, with 1.5 eV or more for holes, were 0.5 eV too low on average. About a fifth of the library was added after this comparison: most of its magnets, ordered alloys and semimetals, every crystal of over 24 atoms, and those with Pr, Nd or a noble gas. Eleven electron barriers with those metals, seven of them Cr's, were then 0.77 eV off, or 0.43 without Cr on BN, which was 2.2 eV too low. Three more were stopped unfinished.", "properties": {"electron barrier": {"bar": "missed, with an error in a change of substrate of 0.63 eV, against a bar of 0.40 and 1.31 for predicting no change", "least_change_taken_as_resolved": "0.65 eV"}, "hole barrier": {"bar": "missed, with an error in a change of substrate of 0.80 eV, against a bar of 0.40 and 1.71 for predicting no change", "least_change_taken_as_resolved": "0.8 eV"}}, "failed": {"a barrier's change between two metals on one substrate": "an error of 0.44 eV, against a bar of 0.40 and 0.38 for predicting no change", "work of separation": "an error in a change of 1.04 J/m², against a bar of 0.45 and 0.54 for predicting no change"}}, "known_limit": "Against measurements of liquid metals on crystals with a gap, this method's works of separation did worse than predicting no change. They are those of ideal, clean faces, and can be many times the measured ones, above all on diamond, SiC and nitrides.", "warnings": ["Nothing tests how far the two crystals would react in time, or whether this interface could be grown. Other faces, endings or oxygen contents can give very different values."], "substrate": {"formula": "La2O3", "space_group": "P-3m1", "lattice_lengths_A": [3.924, 3.924, 6.077], "face": "(0001)", "cells_in_the_ending": 1, "outer_planes_before_relaxing": "O, La at 0.7 Å, O at 2.1 Å", "on_the_relaxed_bare_face": "each element's outermost atom lies at a depth of 0.0 Å for O and 0.6 Å for La", "hse06_gap_eV": 5.27, "r2scan_rvv10_gap_without_spin_orbit_coupling_eV": 4.18, "spin_orbit_coupling_included": true, "bare_ionisation_energy_eV": 6.37, "bare_electron_affinity_eV": 1.09}, "film": {"formula": "Co", "space_group": "Fm-3m", "lattice_lengths_A": [3.502, 3.502, 3.502], "face": "(111)", "cells_in_the_ending": 1, "outer_planes_before_relaxing": "Co, Co at 2.0 Å", "note": "The lattice lengths are the unstrained crystal's, and the bare levels the strained film's.", "bare_work_function_eV": 4.99}, "fit": "7 cells of Co(111) on 3 of La₂O₃(0001), with [2-31] along [1-100], in 40.0 Å² and 87 atoms; the film is strained by +3.7% and +3.7% in the plane and −4.1% along its normal", "values": {"electron_barrier_eV": 1.78, "hole_barrier_eV": 3.49, "work_of_separation_J_per_m2": 1.34, "shortest_distance_across_A": 2.16, "interface_dipole_eV": 2.12}, "standard_errors": {}, "definitions": {"electron_barrier_eV": "The substrate's conduction edge less the Fermi level.", "hole_barrier_eV": "The Fermi level less the substrate's valence edge.", "work_of_separation_J_per_m2": "The energy to part the interface into two relaxed slabs, with the film still strained.", "shortest_distance_across_A": "The shortest distance between an atom of the substrate and one of the film.", "interface_dipole_eV": "How far joining raises the film's levels against the substrate's, from where a common vacuum level puts them."}, "search": ["the learned potential PET-MAD, with D3's dispersion, relaxed 32 placings, and has a work of separation of 1.56 J/m² for this one", "La₂O₃ ends, before relaxing and in one cell of its face, in O, La at 0.7 Å, O at 2.1 Å", "the potential has no spin, and was given Ni in place of Co", "in the search, ferromagnetic Co kept its bulk's structure throughout"], "other_endings": [], "bonding": "shortest distance across 2.16 Å (Co–O, the film's atom first); contacts within 1.17 times their covalent radii and 0.7 Å of both atoms' shortest: Co–O 15.0 per nm² at 2.16–2.18 Å, Co–La 7.5 per nm² at 3.54 Å", "structure": {"cell_A": [[0.0, 6.797, 0.0], [-5.886, -3.398, 0.0], [0.0, 0.0, 43.2]], "symbols": "O La O La O O La O La O O La O La O O La O La O O La O La O O La O La O O La O La O O La O La O O La O La O Co Co Co Co Co Co Co Co Co Co Co Co Co Co Co Co Co Co Co Co Co Co Co Co Co Co Co Co Co Co Co Co Co Co Co Co Co Co Co Co Co Co", "substrate_atoms": 45, "positions_from_the_learned_potential_A": [[-3.93, 2.26, 7.59], [-1.96, 1.13, 8.22], [-3.92, 0.01, 9.75], [-3.93, 2.26, 11.25], [-1.96, 1.13, 11.92], [-3.92, 2.27, 13.69], [-1.96, 1.13, 14.34], [-3.92, 0.0, 15.84], [-3.92, 2.27, 17.33], [-1.96, 1.13, 17.98], [-3.94, 2.26, 19.78], [-1.96, 1.13, 20.41], [-3.83, -0.03, 22.0], [-3.93, 2.27, 23.41], [-1.95, 1.14, 24.49], [-0.0, 2.26, 7.59], [-3.93, 4.53, 8.22], [-5.88, -3.39, 9.75], [-0.0, 2.26, 11.25], [-3.92, 4.53, 11.92], [-0.0, 2.27, 13.69], [-3.92, -2.27, 14.34], [0.0, 0.0, 15.84], [-0.0, 2.27, 17.33], [-3.92, -2.27, 17.98], [-5.88, -1.11, 19.78], [-3.93, -2.27, 20.4], [-0.01, 0.11, 22.0], [-5.86, -1.13, 23.41], [-3.91, 4.53, 24.44], [-1.96, 5.66, 7.59], [-0.0, 4.53, 8.22], [-1.96, 3.4, 9.75], [-1.96, 5.66, 11.25], [-5.88, 1.13, 11.92], [-1.96, 5.66, 13.69], [-0.0, 4.53, 14.34], [-1.96, 3.4, 15.84], [-1.96, 5.66, 17.33], [-0.0, 4.53, 17.98], [-1.95, 5.65, 19.78], [-0.0, 4.53, 20.4], [-2.04, 3.34, 21.99], [-1.96, 5.66, 23.42], [-5.88, 1.14, 23.9], [-4.47, 0.64, 35.61], [-5.6, -0.33, 33.67], [-5.88, 1.13, 31.73], [-4.47, 0.64, 29.79], [-5.6, -0.33, 27.85], [-5.88, 1.13, 25.91], [-1.95, 1.13, 35.61], [-3.07, 0.16, 33.67], [-3.35, 1.62, 31.73], [-1.95, 1.13, 29.79], [-3.07, 0.16, 27.85], [-3.35, 1.62, 25.91], [-2.79, -1.3, 35.61], [-3.91, 4.53, 33.67], [-4.19, -0.81, 31.73], [-2.79, -1.3, 29.79], [-3.91, 4.53, 27.85], [-4.19, -0.81, 25.91], [-5.32, -1.78, 35.61], [-0.55, 0.64, 33.67], [-0.83, 2.1, 31.73], [-5.32, -1.78, 29.79], [-0.55, 0.64, 27.85], [-0.83, 2.1, 25.91], [-0.27, 5.99, 35.61], [-1.39, 5.01, 33.67], [-1.67, -0.33, 31.73], [-0.27, 5.99, 29.79], [-1.39, 5.01, 27.85], [-1.67, -0.33, 25.91], [-1.11, 3.56, 35.61], [-2.23, 2.59, 33.67], [-2.51, 4.04, 31.73], [-1.11, 3.56, 29.79], [-2.23, 2.59, 27.85], [-2.51, 4.04, 25.91], [-3.63, 3.07, 35.61], [-4.76, 2.1, 33.67], [-5.04, 3.56, 31.73], [-3.63, 3.07, 29.79], [-4.76, 2.1, 27.85], [-5.04, 3.56, 25.91]], "relaxed_positions_A": [[-3.93, 2.26, 7.59], [-1.96, 1.13, 8.22], [-3.92, 0.01, 9.75], [-3.93, 2.26, 11.25], [-1.96, 1.13, 11.92], [-3.92, 2.27, 13.69], [-1.96, 1.13, 14.34], [-3.92, 0.0, 15.84], [-3.92, 2.27, 17.33], [-1.96, 1.13, 17.98], [-3.96, 2.24, 19.79], [-1.96, 1.13, 20.44], [-3.62, -0.18, 22.02], [-3.93, 2.28, 23.46], [-1.96, 1.13, 24.58], [-0.0, 2.26, 7.59], [-3.93, 4.53, 8.22], [-5.88, -3.39, 9.75], [-0.0, 2.26, 11.25], [-3.92, 4.53, 11.92], [0.0, 2.27, 13.69], [-3.92, -2.27, 14.34], [0.0, 0.0, 15.84], [0.0, 2.27, 17.33], [-3.92, -2.27, 17.98], [-5.89, -1.09, 19.79], [-3.92, -2.27, 20.43], [0.0, 0.35, 22.02], [-5.87, -1.13, 23.46], [-3.92, 4.53, 24.56], [-1.96, 5.66, 7.59], [-0.0, 4.53, 8.22], [-1.96, 3.4, 9.75], [-1.96, 5.66, 11.25], [-5.88, 1.13, 11.92], [-1.96, 5.66, 13.69], [0.0, 4.53, 14.34], [-1.96, 3.4, 15.84], [-1.96, 5.66, 17.33], [0.0, 4.53, 17.98], [-1.92, 5.64, 19.79], [-0.0, 4.53, 20.48], [-2.27, 3.23, 22.02], [-1.97, 5.66, 23.46], [-5.89, 1.13, 23.01], [-4.49, 0.65, 35.97], [-5.61, -0.32, 34.03], [-5.89, 1.13, 32.09], [-4.49, 0.64, 30.11], [-5.61, -0.32, 28.11], [-5.88, 1.13, 26.17], [-1.96, 1.13, 35.97], [-3.09, 0.16, 34.03], [-3.37, 1.62, 32.09], [-1.96, 1.13, 30.1], [-3.08, 0.12, 28.12], [-3.34, 1.51, 26.2], [-2.81, -1.29, 35.97], [-3.93, 4.53, 34.03], [-4.21, -0.81, 32.09], [-2.8, -1.3, 30.12], [-3.92, 4.53, 28.11], [-4.26, -0.82, 26.16], [-5.33, -1.78, 35.97], [-0.56, 0.65, 34.03], [-0.84, 2.1, 32.09], [-5.32, -1.78, 30.12], [-0.52, 0.67, 28.12], [-0.94, 2.13, 26.2], [-0.28, 5.99, 35.97], [-1.4, 5.02, 34.03], [-1.68, -0.32, 32.09], [-0.27, 5.98, 30.11], [-1.39, 5.01, 28.11], [-1.6, -0.26, 26.2], [-1.12, 3.56, 35.97], [-2.24, 2.59, 34.03], [-2.52, 4.05, 32.09], [-1.12, 3.56, 30.11], [-2.27, 2.61, 28.12], [-2.5, 4.1, 26.16], [-3.65, 3.07, 35.97], [-4.77, 2.1, 34.03], [-5.05, 3.56, 32.09], [-3.65, 3.08, 30.12], [-4.76, 2.1, 28.11], [-5.01, 3.51, 26.16]], "largest_force_eV_per_A": 0.078}, "run_times": ["structure search with the learned potential PET-MAD and D3 (87 atoms): 126 s on 16 vCPUs (AMD EPYC).", "r²SCAN+rVV10 potentials and edges of a bulk crystal in our DFT code (5 atoms): 6 s on 16 vCPUs (AMD EPYC).", "HSE06 band edges of a bulk crystal in our DFT code (5 atoms): 7 s on 16 vCPUs (AMD EPYC).", "r²SCAN+rVV10 relaxation of a slab in our DFT code, 3 runs (42 to 87 atoms): 53 to 3,923 s each on 16 vCPUs (AMD EPYC, Intel Xeon).", "r²SCAN+rVV10 single point of a slab in our DFT code (87 atoms): 216 s on 60 vCPUs (AMD EPYC).", "r²SCAN+rVV10 single point of a slab in our DFT code, 2 runs (42 to 45 atoms): 25 to 342 s each on 16 vCPUs (AMD EPYC, Intel Xeon)."]}